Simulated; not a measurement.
{"series": "The size of Cr on a site of Si in crystals with a gap, at the charge 0", "what_changes": "the host", "about": "These values are gathered from the members' own records, and the series may have further members that aren't given here. A pair of members is compared in the methods that have both. The methods disagree on it if two put it in opposite orders, each by more than any stated margin, and it's otherwise too close to tell if one is within that margin. Signs are counted likewise. A percentage is null where the mean size is within the margin. Agreement between methods doesn't show that they're right.", "quantities": [{"quantity": "the relaxation volume, in Å³", "methods_and_checks": ["Plane-wave PAW DFT, from supercells' stresses, with each method on its own lattice. Against measurements, and as a share of their mean size, HSE06 missed the volumes of 12 dopants in Si, Ge, GaAs and diamond by 20% on average, the pressure shifts of 16 levels in Si, Ge, GaAs and InP by 19%, and the traceless dipoles of 6 defects in Si and diamond by 26%, with every clear sign right. Most of those levels' shifts are largely the band's own. No other host was checked, and so no oxide or nitride."], "members": [{"member": "3C-SiC", "HSE06": 2.8, "DD-r²SCAN": 2.9, "r²SCAN": 2.9}, {"member": "4H-SiC", "HSE06": 2.9, "DD-r²SCAN": 3.0, "r²SCAN": 3.0}, {"member": "SiGe ordered as zinc blende", "HSE06": 5.6, "DD-r²SCAN": 4.7, "r²SCAN": 3.9}, {"member": "orthorhombic Si2N2O", "HSE06": 5.3, "DD-r²SCAN": 5.2, "r²SCAN": 5.4}, {"member": "silicon", "HSE06": 5.0, "DD-r²SCAN": 4.3, "r²SCAN": 3.4}, {"member": "α-quartz", "note": "This volume may depend on the supercell."}, {"member": "β-Si3N4", "HSE06": 4.6, "DD-r²SCAN": 4.6, "r²SCAN": 4.8}]}]}